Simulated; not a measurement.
{"formula": "Fr2MgFe(CN)6", "space_group": "Fm-3m", "property": "Bader charges", "method": {"name": "r²SCAN, with Bader's analysis of the density", "program": "our DFT code", "known_error": "In our tests on over 100 crystals, our DFT code's and VASP's mean charges of an element differed by 0.01 e in the median, and by about 0.3 e at most, in perchlorates, where our DFT code's match a calculation with all the electrons."}, "notes": ["A Bader charge is not an oxidation state: in a salt it's usually smaller, and in an alloy it also counts how the atoms share the space.", "Our own script averages the atoms' charges, and gives any maximum of the density on a bond between two like atoms of a non-metal or metalloid to those atoms.", "The values leave out spin–orbit coupling.", "The remaining notes are on the crystal's structure and ground state.", "Nearly all the compounds of Fr from which the hull is built are copies of like elements' compounds, so a missing competing phase is likelier than usual.", "The gap in r²SCAN is typically 20 to 30% too narrow, by our tests."], "values": {"mean_charges_e": {"Fr": 0.92, "Mg": 1.78, "Fe": 1.04, "C": 0.82, "N": -1.59}, "mean_basin_volumes_Å3": {"Fr": 42.8, "Mg": 4.8, "Fe": 7.8, "C": 10.1, "N": 20.5}}, "structure": {"cell": {"a": 10.409}, "sites": [["Fr", "8c", 0.25, 0.25, 0.25], ["Mg", "4a", 0, 0, 0], ["Fe", "4b", 0.5, 0.5, 0.5], ["C", "24e", 0.3193, 0, 0], ["N", "24e", 0.2071, 0, 0]], "relaxed_in": "r²SCAN", "starting_structure": "a guess, made by putting other elements into another crystal's structure, with its cell estimated from like compounds, by learned potentials and a fit to DFT's volumes"}, "ground_state": {"method": "r²SCAN", "program": "our DFT code", "energy_above_hull_meV_per_atom": 0, "magnetic_order": "none"}, "run_times": {"this_property": ["Our DFT code, r²SCAN single point with Bader charges (16 atoms, 5×5×5 k-mesh): 12 s on 4 vCPUs (AMD EPYC)."]}}